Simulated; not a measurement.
{"material": "Immm V₃B₄(001) on Pm-3m CsPbF₃(100)", "family": "metals on semiconductors and insulators", "design": {"substrate": "CsPbF3", "film": "V3B4", "fit": 1}, "method": "One abrupt interface between two stoichiometric slabs in vacuum, at 0 K, with the film strained to the substrate. Indices are on the axes of each space group's standard setting. Each crystal was relaxed beforehand in r²SCAN+rVV10 in VASP. The learned potential PET-MAD ranked its faces and endings, and with D3 chose the arrangement, and but for magnetic metals and some other magnets set the film's thinning and inner displacements and each slab's far face, which DFT holds as they are. r²SCAN+rVV10 in our DFT code (PAW, 480 eV, dipole correction) relaxed up to 6 Å on each side of the interface, and the same atoms of each slab alone, for up to three pairs of endings. The values are those of the pair with the highest work of separation less the cost of its two cuts, which is the potential's less what the bare slabs gain in DFT. Band edges are those of the unstrained bulk crystals in HSE06, plus any spin–orbit shift from r²SCAN in VASP, lined up by the atoms' potentials in each slab's middle, and followed to the interface along any field there.", "check_against_measurements": {"summary": "The barriers were compared with published measurements on 249 pairs, whatever face was measured and with a pair's two barriers related by its measured gap, and were 0.45 eV off for electrons and 0.53 for holes (root mean square), with the largest misses on wide gaps. Their differences between two substrates under one metal beat predicting none, though for electrons only narrowly without the gaps of over 5 eV, but those between two metals on one substrate didn't: they were 0.44 eV off against 0.38, though 70% of those measured at 0.2 eV or more had the right sign. The works were compared with those of 62 pairs, mostly from liquid drops on ceramics or glass and then raised by 28% (the median by which the solid metals' calculated surface energies exceed their liquids' measured surface tensions), and were 0.76 J/m² too high on average, most of all on nitrides, SiC and diamond, and their differences were worse than predicting none (1.04 against 0.54 J/m²). The dipole is unchecked. Where two metals' barriers were calculated to differ by 0.65 eV or more, the measured difference was typically a third of that, so a ranking of metals is the calculation's, and may not hold in real contacts. The 25 electron barriers that were calculated at 0.6 eV or less, with 1.5 eV or more for holes, were 0.5 eV too low on average. About a fifth of the library was added after this comparison: most of its magnets, ordered alloys and semimetals, every crystal of over 24 atoms, and those with Pr, Nd or a noble gas. Eleven electron barriers with those metals, seven of them Cr's, were then 0.77 eV off, or 0.43 without Cr on BN, which was 2.2 eV too low. Three more were stopped unfinished.", "properties": {"electron barrier": {"bar": "missed, with an error in a change of substrate of 0.63 eV, against a bar of 0.40 and 1.31 for predicting no change", "least_change_taken_as_resolved": "0.65 eV"}, "hole barrier": {"bar": "missed, with an error in a change of substrate of 0.80 eV, against a bar of 0.40 and 1.71 for predicting no change", "least_change_taken_as_resolved": "0.8 eV"}}, "failed": {"a barrier's change between two metals on one substrate": "an error of 0.44 eV, against a bar of 0.40 and 0.38 for predicting no change", "work of separation": "an error in a change of 1.04 J/m², against a bar of 0.45 and 0.54 for predicting no change"}}, "warnings": ["Nothing tests how far the two crystals would react in time, or whether this interface could be grown. Other faces, endings or oxygen contents can give very different values."], "caution": "Some of these results are doubtful; see the notes after them.", "substrate": {"formula": "CsPbF3", "space_group": "Pm-3m", "lattice_lengths_A": [4.801, 4.801, 4.801], "face": "(100)", "cells_in_the_ending": 1, "outer_planes_before_relaxing": "PbF₂, CsF at 2.4 Å", "on_the_relaxed_bare_face": "each element's outermost atom lies at a depth of 0.0 Å for Pb, 0.4 Å for F and 2.3 Å for Cs", "r2scan_rvv10_gap_without_spin_orbit_coupling_eV": 3.04, "spin_orbit_coupling_included": true, "bare_ionisation_energy_eV": 4.76}, "film": {"formula": "V3B4", "space_group": "Immm", "lattice_lengths_A": [2.967, 3.022, 13.148], "face": "(001)", "cells_in_the_ending": 1, "outer_planes_before_relaxing": "V, B at 0.7 Å, B at 1.6 Å, V at 2.5 Å", "on_the_relaxed_bare_face": "each element's outermost atom lies at a depth of 0.0 Å for V and 0.6 Å for B", "note": "The lattice lengths are the unstrained crystal's, and the bare levels the strained film's.", "bare_work_function_eV": 3.98}, "fit": "5 cells of V₃B₄(001) on 2 of CsPbF₃(100), with [120] along [011], in 46.1 Å² and 110 atoms; the film is strained by +2.4% and +0.5% in the plane and −0.3% along its normal", "values": {"hole_barrier_eV": 1.59, "work_of_separation_J_per_m2": 1.49, "shortest_distance_across_A": 1.86, "interface_dipole_eV": 0.81}, "standard_errors": {}, "definitions": {"hole_barrier_eV": "The Fermi level less the substrate's valence edge.", "work_of_separation_J_per_m2": "The energy to part the interface into two relaxed slabs, with the film still strained.", "shortest_distance_across_A": "The shortest distance between an atom of the substrate and one of the film.", "interface_dipole_eV": "How far joining raises the film's levels against the substrate's, from where a common vacuum level puts them."}, "search": ["the learned potential PET-MAD, with D3's dispersion, relaxed 32 placings of 2 pairs of endings, and has a work of separation of 1.62 J/m² for this one", "CsPbF₃ ends, before relaxing and in one cell of its face, in PbF₂, CsF at 2.4 Å", "V₃B₄ ends, before relaxing and in one cell of its face, in V, B at 0.7 Å, B at 1.6 Å, V at 2.5 Å"], "bonding": "shortest distance across 1.86 Å (V–F, the film's atom first); contacts within 1.17 times their covalent radii and 0.7 Å of both atoms' shortest: V–F 8.7 per nm² at 1.86–2.06 Å, V–Pb 2.2 per nm² at 2.66 Å", "structure": {"cell_A": [[4.801, 4.801, 0.0], [-4.801, 4.801, 0.0], [0.0, 0.0, 44.8]], "symbols": "Cs F Pb F F Cs F Pb F F Cs F Pb F F Cs F Pb F F Cs F Pb F F Cs F Pb F F Cs F Pb F F Cs F Pb F F V B B V B B V V B B V B B V V B B V B B V V B B V B B V V B B V B B V V B B V B B V V B B V B B V V B B V B B V V B B V B B V V B B V B B V", "substrate_atoms": 40, "positions_from_the_learned_potential_A": [[-4.78, 4.8, 7.42], [2.38, 2.4, 7.25], [-2.37, 7.22, 9.55], [0.06, 2.37, 9.44], [-2.46, 4.82, 9.44], [0.0, 0.0, 12.09], [2.4, 2.4, 12.09], [2.4, 2.4, 14.49], [0.0, 2.4, 14.49], [-2.4, 4.8, 14.49], [0.0, 0.0, 16.89], [2.4, 2.4, 16.89], [2.4, 2.4, 19.29], [0.0, 2.4, 19.29], [-2.4, 4.8, 19.29], [0.18, 9.4, 21.62], [-2.41, 6.81, 21.65], [1.39, 2.68, 24.0], [-0.04, 4.79, 24.41], [-2.75, 5.12, 24.39], [0.02, 4.8, 7.42], [2.38, 7.2, 7.25], [-2.37, 2.42, 9.55], [0.06, 7.17, 9.44], [2.35, 4.82, 9.44], [0.0, 4.8, 12.09], [-2.4, 2.4, 12.09], [-2.4, 2.4, 14.49], [-0.0, 7.2, 14.49], [2.4, 4.8, 14.49], [0.0, 4.8, 16.89], [-2.4, 2.4, 16.89], [-2.4, 2.4, 19.29], [-0.0, 7.2, 19.29], [2.4, 4.8, 19.29], [-0.15, 4.98, 21.47], [-2.25, 2.87, 21.91], [-1.93, 2.04, 23.95], [-0.26, 7.88, 24.73], [2.41, 5.02, 22.82], [-1.79, 3.57, 37.55], [-2.75, 5.49, 37.04], [-1.31, 5.01, 36.08], [-3.23, 4.05, 35.18], [-1.31, 5.01, 34.35], [-2.75, 5.49, 33.42], [0.13, 9.33, 32.76], [1.09, 7.41, 31.12], [0.13, 9.34, 30.46], [-3.23, 4.05, 29.54], [-1.32, 5.01, 28.68], [-3.23, 4.04, 27.82], [0.15, 9.38, 26.96], [-2.75, 5.46, 26.24], [2.05, 5.49, 37.55], [1.09, 7.41, 37.04], [2.53, 6.93, 36.08], [0.61, 5.97, 35.18], [2.53, 6.93, 34.35], [1.09, 7.41, 33.42], [-0.83, 6.45, 32.76], [0.13, 4.53, 31.12], [-0.83, 6.45, 30.46], [0.61, 5.97, 29.54], [2.52, 6.93, 28.69], [0.62, 5.97, 27.8], [-0.85, 6.4, 26.96], [0.99, 7.45, 26.23], [1.09, 2.61, 37.55], [0.13, 4.53, 37.04], [1.57, 4.05, 36.08], [-0.35, 3.09, 35.18], [1.57, 4.05, 34.35], [0.13, 4.53, 33.42], [-1.79, 3.57, 32.76], [-0.83, 1.65, 31.12], [-1.79, 3.57, 30.46], [-0.35, 3.09, 29.54], [1.57, 4.05, 28.67], [-0.34, 3.1, 27.81], [-1.8, 3.56, 26.91], [0.1, 4.54, 26.24], [0.13, 9.33, 37.55], [-0.83, 1.64, 37.04], [0.61, 1.17, 36.08], [3.49, 5.01, 35.18], [0.61, 1.17, 34.35], [-0.83, 1.65, 33.42], [2.05, 5.49, 32.76], [3.01, 3.57, 31.12], [2.05, 5.49, 30.46], [3.48, 5.01, 29.54], [0.62, 1.18, 28.68], [3.47, 4.99, 27.81], [2.04, 5.48, 26.86], [-0.83, 1.66, 26.33], [-0.83, 6.45, 37.55], [3.01, 3.57, 37.04], [-0.35, 7.89, 36.08], [-2.27, 6.93, 35.18], [-0.35, 7.89, 34.35], [3.01, 3.57, 33.42], [1.09, 2.61, 32.76], [-2.75, 5.49, 31.12], [1.09, 2.61, 30.46], [-2.28, 6.94, 29.53], [-0.35, 7.89, 28.69], [-2.28, 6.94, 27.79], [1.1, 2.62, 26.84], [3.15, 3.53, 26.2]], "relaxed_positions_A": [[-4.78, 4.8, 7.42], [2.38, 2.4, 7.25], [-2.37, 7.22, 9.55], [0.06, 2.37, 9.44], [-2.46, 4.82, 9.44], [0.0, 0.0, 12.09], [2.4, 2.4, 12.09], [2.4, 2.4, 14.49], [0.0, 2.4, 14.49], [-2.4, 4.8, 14.49], [0.0, 0.0, 16.89], [2.4, 2.4, 16.89], [2.4, 2.4, 19.29], [0.0, 2.4, 19.29], [-2.4, 4.8, 19.29], [0.18, 9.36, 21.67], [-2.39, 6.83, 21.66], [1.45, 2.72, 23.93], [0.05, 4.83, 24.38], [-2.8, 5.11, 24.36], [0.02, 4.8, 7.42], [2.38, 7.2, 7.25], [-2.37, 2.42, 9.55], [0.06, 7.17, 9.44], [2.35, 4.82, 9.44], [0.0, 4.8, 12.09], [-2.4, 2.4, 12.09], [-2.4, 2.4, 14.49], [0.0, 7.2, 14.49], [2.4, 4.8, 14.49], [0.0, 4.8, 16.89], [-2.4, 2.4, 16.89], [-2.4, 2.4, 19.29], [0.0, 7.2, 19.29], [2.4, 4.8, 19.29], [-0.17, 4.95, 21.43], [-2.24, 2.79, 21.87], [-2.01, 1.97, 23.95], [-0.3, 7.94, 24.67], [2.37, 4.95, 22.77], [-1.78, 3.58, 37.55], [-2.74, 5.49, 37.04], [-1.3, 5.02, 36.08], [-3.22, 4.06, 35.19], [-1.3, 5.02, 34.35], [-2.74, 5.5, 33.43], [0.14, 9.34, 32.76], [1.1, 7.42, 31.12], [0.14, 9.34, 30.45], [-3.22, 4.06, 29.53], [-1.3, 5.02, 28.68], [-3.22, 4.05, 27.79], [0.16, 9.4, 26.95], [-2.75, 5.47, 26.22], [2.06, 5.5, 37.55], [1.1, 7.41, 37.04], [2.54, 6.94, 36.08], [0.62, 5.98, 35.19], [2.54, 6.94, 34.35], [1.1, 7.42, 33.43], [-0.82, 6.46, 32.76], [0.14, 4.54, 31.12], [-0.82, 6.46, 30.45], [0.62, 5.98, 29.52], [2.53, 6.94, 28.67], [0.63, 5.97, 27.77], [-0.85, 6.41, 26.95], [0.96, 7.47, 26.19], [1.1, 2.62, 37.55], [0.14, 4.53, 37.04], [1.58, 4.06, 36.08], [-0.34, 3.1, 35.19], [1.58, 4.06, 34.35], [0.14, 4.54, 33.43], [-1.78, 3.58, 32.76], [-0.82, 1.66, 31.12], [-1.78, 3.58, 30.46], [-0.34, 3.1, 29.53], [1.58, 4.06, 28.67], [-0.34, 3.09, 27.79], [-1.78, 3.58, 26.9], [0.11, 4.55, 26.22], [0.14, 9.34, 37.55], [-0.82, 1.65, 37.04], [0.62, 1.18, 36.08], [3.5, 5.02, 35.19], [0.62, 1.18, 34.35], [-0.82, 1.66, 33.43], [2.06, 5.5, 32.76], [3.02, 3.58, 31.12], [2.06, 5.5, 30.45], [3.49, 5.02, 29.53], [0.62, 1.19, 28.69], [3.49, 5.02, 27.79], [2.05, 5.48, 26.87], [-0.81, 1.67, 26.31], [-0.82, 6.46, 37.55], [3.02, 3.57, 37.04], [-0.34, 7.9, 36.08], [-2.26, 6.94, 35.19], [-0.34, 7.9, 34.35], [3.02, 3.58, 33.43], [1.1, 2.62, 32.76], [-2.74, 5.5, 31.12], [1.1, 2.62, 30.46], [-2.26, 6.95, 29.53], [-0.34, 7.9, 28.68], [-2.27, 6.95, 27.77], [1.12, 2.63, 26.85], [3.19, 3.55, 26.2]], "largest_force_eV_per_A": 0.044}, "notes_on_the_results": {"known_limit": "Against measurements of liquid metals on crystals with a gap, this method's works of separation did worse than predicting no change. They are those of ideal, clean faces, and can be many times the measured ones, above all on diamond, SiC and nitrides. ", "warnings": ["Alone, the slab of CsPbF₃ carries a field, by which its bare levels were moved 0.13 eV.", "The joined cell has rearranged, moving an atom of F in CsPbF₃ by 2.4 Å, and another search could end elsewhere.", "The crystals have begun to react or mix, and the values include that. These atoms have lost at least half of their shortest bonds to their own crystal, and are bonded to the other: 3 F of CsPbF₃ (from Pb to V) and 1 Pb of CsPbF₃ (from F to V)."]}, "run_times": ["structure search with the learned potential PET-MAD and D3 (110 atoms): 217 s on 16 vCPUs (AMD EPYC).", "r²SCAN+rVV10 potentials and edges of a bulk crystal in our DFT code (5 atoms): 5 s on 16 vCPUs (AMD EPYC).", "HSE06 band edges of a bulk crystal in our DFT code (5 atoms): 5 s on 16 vCPUs (AMD EPYC).", "r²SCAN+rVV10 relaxation of a slab in our DFT code, 5 runs (40 to 110 atoms): 35 to 477 s each on 16 vCPUs (AMD EPYC).", "r²SCAN+rVV10 single point of a slab in our DFT code, 5 runs (40 to 110 atoms): 27 to 267 s each on 16 vCPUs (AMD EPYC)."]}